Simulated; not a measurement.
{"reaction": "Sc(acac)3 + SiH4 → Sc(SiH3)(acac)2 + Hacac", "what": "Silylation in the gas: the SiH3 of SiH4 takes the place of acac on Sc, and that leaves with its H.", "abbreviations": {"Hacac": "acetylacetone (enol), C5H8O2", "acac": "acetylacetonate, C5H7O2"}, "about": "One reaction of two uncharged molecules in the gas. The first is a precursor for atomic layer or chemical vapour deposition, a fragment of one or the product of its earlier exchanges, and the other a co-reactant, etchant, by-product or radical that it may meet. Such reactions run where doses overlap, and are only analogues of those on a surface. The reaction was listed by rule, so the same pair may react faster in another way, and its molecules may never have been made. Each is taken as a monomer, though some, such as BH3 and many of Al's, dimerise. Formulas show which atoms are joined, and no multiple bonds.", "method": {"program": "PySCF 2.15.1, in Gaussian basis sets with density fitting. Elements beyond Kr have scalar-relativistic core potentials, and lighter ones no relativity.", "search": "The learned potential OrbMol-v2 searched each molecule's shapes, conformers and spins. It sought the path from random guesses with the bonds half made, and by drawing the free molecules together, and followed each saddle down on both sides. Isomers of one complex are taken to interconvert freely.", "structures": "The lowest few forms of each molecule and the lowest path's saddles were relaxed in ωB97X-D3(BJ), in def2-TZVP with def2-SVP on C and H. So were that path's intermediates, and the reactants' complex and the deepest one where the potential binds them by over 34 kJ/mol, in one whole spin. That functional also gave the harmonic vibrations (by finite differences), the dipoles, the Mayer bond orders and the Hirshfeld charges, whose free atoms are spherical, spin-restricted Hartree–Fock ones.", "energies": "Single points on those structures in def2-TZVPD, with no counterpoise correction. ωB97M-V is the main method, and each molecule has the spin that is lowest in it. Open shells are unrestricted, and so is a singlet saddle, pair's complex or molecule with a partly filled d shell, where ωB97X-D3(BJ) finds that lower. Those states were tested for stability only in that functional, from which the others start. The d⁰ molecules of Cr, Ru and Os were tested too, unless a doubt says otherwise, but are taken as open shells only where all four functionals prefer that by 8 kJ/mol or more, since exact exchange favours it. Other singlet molecules are restricted and untested. r²SCAN has no exact exchange, and usually puts barriers too low. Spin–orbit coupling is left out, but for the levels of free O, OH and halogen atoms, which are from separate first-order PBE0 runs in our DFT code.", "thermal_terms": "Ideal gases at 1 bar, of rigid rotors with unscaled harmonic vibrations, each in one conformer. The entropy of modes under about 100 cm⁻¹ is damped by Grimme's formula. All the methods share these terms.", "rates": "Transition-state theory from the free reactants over each saddle, with Eckart's tunnelling. That is in series with their meeting, as hard spheres 5 Å across, and with the products' parting, by detailed balance with such a meeting (or for a single product, with its falling apart at kT/h). They're forward rates, in the limit of high pressure, with any complex in a steady state. An error of 10 kJ/mol changes one eightfold at 300 °C. The shared entropies' error can be tenfold too, and isn't in the spread."}, "known_errors": ["Against measurements on small molecules, ωB97M-V missed three of our five marks. Its reaction enthalpies are off by 7 kJ/mol on average (8%) in 27 cases with no transition metal, which passed, and by 20 (24%) in 14 with one, which missed. Its 16 rates of abstraction are off threefold on average, which passed. Its 12 other rates are off twentyfold, and their changes between like cases by 106%, which missed. The worst are its only two of transition metals: Ti(NMe2)4 with NH3 is ten million times too slow, for no known reason, and Fe(CO)4 with H2, which changes spin, 20,000 times too fast. Its 20 activation energies are off by 7 kJ/mol (42%), which missed. In that order CCSD(T), which lacks that Ti case, is off by 6%, 16%, elevenfold, eightfold and 21%. Four more cases have no calculated rate. Nearly all the rates are of silanes and germanes, and none is of Mo, W, Ru, Rh or Ir, nor of an exchange between centres, a silylation, an addition to an oxo or a transfer of O.", "In 47 random cases with a rate, most of them small, a separate search from other random starts gave one over ten times higher in 1 (2%), by 300,000 times, and over ten times lower in 2.", "DFT refines only the potential's lowest saddle for a stage, unless that fails. "], "molecules": {"Sc(acac)3": {"spin": "singlet", "reacting_bonds": ["Sc–O 2.09 Å, order 0.46; summed over that group's 2 donor atoms, 0.92"], "charges_e": ["Sc +0.54"], "dipole_D": 0.1, "symmetry_number": 6}, "SiH4": {"spin": "singlet", "reacting_bonds": ["H–Si 1.48 Å, order 0.96"], "dipole_D": 0.0, "symmetry_number": 12}, "Sc(SiH3)(acac)2": {"spin": "singlet", "reacting_bonds": ["Sc–Si 2.71 Å, order 0.84"], "charges_e": ["Sc +0.51"], "dipole_D": 5.45, "symmetry_number": 2}, "Hacac": {"spin": "singlet", "reacting_bonds": ["H–O 1.01 Å, order 0.86"], "dipole_D": 3.23, "symmetry_number": 1}}, "reaction_enthalpy_at_298_K_kJ_mol": {"ωB97M-V": 247.4, "PW6B95-D3(BJ)": 238.7, "PBE0-D3(BJ)": 224.8, "r²SCAN-D4": 241.8, "range": "22.6 kJ/mol, 9% of their mean size", "signs": "agree"}, "of_which_zero_point_kJ_mol": 6.8, "reaction_entropy_at_298_K_J_mol_K": 66.0, "ωB97M-V_reaction_free_energy_at_1_bar_kJ_mol": {"100 °C": 222.8, "200 °C": 216.3, "300 °C": 209.8, "400 °C": 203.3}, "paths": [{"whole_spin": "singlet", "tries": 160, "path": "The lowest found. A lower one may exist.", "stages": [{"saddle_between": "the reactants' complex and the products' complex, by descents on the potential, whose saddle is like this one", "imaginary_mode_cm-1": "98i", "enthalpy_over_the_free_reactants_at_298_K_kJ_mol": {"ωB97M-V": 206.5, "PW6B95-D3(BJ)": 199.5, "PBE0-D3(BJ)": 194.9, "r²SCAN-D4": 201.1, "range": "11.6 kJ/mol, 6% of their mean size", "signs": "agree"}, "of_which_zero_point_kJ_mol": 7.6, "entropy_at_298_K_J_mol_K": -156.7, "parting": ["Sc–O 2.28 Å, order 0.34; summed over that group's 2 donor atoms, 0.58", "H–Si 2.22 Å, order 0.17"], "forming": ["Sc–Si 2.86 Å, order 0.68", "H–O 1.01 Å, order 0.77"], "charge_on_the_first_reactants_atoms_e": 0.21, "structure_Å": "Sc 0.00 0.00 0.00; C 2.12 -3.85 -0.04; H 3.13 -3.48 0.23; H 2.09 -3.92 -1.14; H 1.97 -4.85 0.39; C 1.09 -2.85 0.41; O 1.23 -1.67 -0.05; C 0.08 -3.24 1.30; H 0.05 -4.28 1.63; C -0.90 -2.35 1.79; C -1.96 -2.84 2.74; H -2.93 -2.77 2.22; H -2.00 -2.17 3.61; H -1.79 -3.88 3.06; O -0.96 -1.12 1.47; C 1.03 3.02 3.05; H 1.02 4.11 3.12; H 2.07 2.66 3.10; H 0.50 2.59 3.92; C 0.39 2.50 1.78; O 0.36 1.24 1.66; C -0.13 3.41 0.84; H -0.08 4.47 1.06; C -0.79 3.00 -0.33; C -1.42 4.02 -1.24; H -0.97 3.93 -2.24; H -2.49 3.80 -1.34; H -1.29 5.05 -0.88; O -0.92 1.79 -0.69; C 3.47 2.70 -1.34; H 4.11 2.65 -2.23; H 4.03 2.42 -0.44; H 3.12 3.74 -1.23; C 2.26 1.80 -1.49; O 1.95 1.06 -0.55; C 1.50 1.91 -2.72; H 1.72 2.74 -3.39; C 0.51 1.04 -3.07; C -0.40 1.21 -4.23; H -0.36 0.33 -4.89; H -1.44 1.30 -3.85; H -0.16 2.11 -4.81; O 0.34 -0.08 -2.34; Si -2.37 -1.11 -1.15; H -2.91 -1.03 -2.57; H -0.60 -0.43 -2.32; H -2.60 -2.55 -0.80; H -3.43 -0.37 -0.38"}], "lowest_complexes_found": [{"what": "the products' complex", "enthalpy_over_the_free_reactants_at_298_K_kJ_mol": {"ωB97M-V": 173.4, "PW6B95-D3(BJ)": 169.9, "PBE0-D3(BJ)": 160.8, "r²SCAN-D4": 174.6, "range": "13.8 kJ/mol, 8% of their mean size", "signs": "agree"}, "entropy_at_298_K_J_mol_K": -124.1, "parting": ["Sc–O 2.19 Å, order 0.26", "H–Si 3.57 Å, order 0.00"], "forming": ["Sc–Si 2.76 Å, order 0.79", "H–O 0.99 Å, order 0.90"], "charge_on_the_first_reactants_atoms_e": 0.23}]}], "rates": {"°C": [100, 200, 300, 400], "log10_rate_constant_cm3_per_molecule_and_s": {"ωB97M-V": [-43.5, -37.2, -33.1, -30.1], "PW6B95-D3(BJ)": [-42.5, -36.4, -32.4, -29.6], "PBE0-D3(BJ)": [-41.9, -35.9, -32.0, -29.2], "r²SCAN-D4": [-42.8, -36.6, -32.6, -29.7], "range": [1.6, 1.3, 1.1, 0.9]}, "ωB97M-V_log10_chance_per_collision": [-34.1, -27.9, -23.8, -20.9], "ωB97M-V_limited_at_300_°C_by": "a saddle", "ωB97M-V_tunnelling_factor_at_the_highest_saddle": [1.0, 1.0, 1.0, 1.0]}, "run_times": ["search over shapes, conformers and spins, with the learned potential OrbMol-v2, 2 runs (33 to 43 atoms): 118 to 244 s each on 16 vCPUs (AMD EPYC).", "ωB97X-D3(BJ) relaxations and vibrations, and single points in four functionals, in PySCF, 2 runs (33 to 43 atoms): 3,255 to 12,445 s each on 32 vCPUs (AMD EPYC).", "search over shapes, conformers and spins, with the learned potential OrbMol-v2, 2 runs (5 to 15 atoms): 13 to 67 s each on 4 vCPUs (AMD EPYC, Intel Xeon).", "ωB97X-D3(BJ) relaxations and vibrations, and single points in four functionals, in PySCF (5 atoms): 24 s on 4 vCPUs (AMD EPYC).", "ωB97X-D3(BJ) relaxations and vibrations, and single points in four functionals, in PySCF (15 atoms): 399 s on 8 vCPUs (AMD EPYC).", "search for a reaction's path, with the learned potential OrbMol-v2 (48 atoms): 4,660 s on 16 vCPUs (AMD EPYC).", "ωB97X-D3(BJ) saddle search and vibrations, and single points in four functionals, in PySCF (48 atoms): 30,994 s on 32 vCPUs (AMD EPYC).", "ωB97X-D3(BJ) relaxation of a complex, its vibrations, and single points in four functionals, in PySCF (48 atoms): 40,441 s on 32 vCPUs (AMD EPYC).", "search for a reaction's path, with the learned potential OrbMol-v2 (48 atoms): 3,019 s on 32 vCPUs (AMD EPYC)."]}